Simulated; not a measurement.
{"formula": "KLiCdS2", "space_group": "P3m1", "property": "elastic stiffness", "method": {"name": "r²SCAN, from the stresses under strains of about 1% with the atoms relaxed, at 0 K", "program": "dft", "known_error": "In our tests of r²SCAN on semiconductors and insulators without moments, the bulk modulus was typically 6% from the measured one (167 crystals), and the shear modulus 4%, mostly too high (57)."}, "notes": ["The constants are the independent ones, in Voigt's notation, with x along a and y in the plane of a and b.", "The first three moduli are a polycrystal's, as Hill's means of Reuss's and Voigt's bounds, and they give the sound speeds and the Debye temperature. The hydrostatic bulk modulus is a single crystal's, in the limit of zero pressure. The minimum conductivity is Cahill's estimate of what vibrations alone would carry in the same solid fully disordered, at high temperature, and isn't the crystal's.", "An elastically stable crystal can still have unstable vibrations.", "The remaining notes are on the crystal's structure and ground state.", "The gap in r²SCAN is typically 20 to 30% too narrow, by our tests."], "caution": "The crystal's structure or ground state is in some doubt; see the notes after the results.", "values": {"bulk_modulus_GPa": 36.9, "shear_modulus_GPa": 21.2, "young_modulus_GPa": 53.4, "poisson_ratio": 0.26, "elastically_stable": true, "elastic_constants_GPa": {"C11": 68.4, "C12": 25.1, "C13": 21.9, "C33": 58.6, "C44": 22.3, "C14": 5.0}, "density_g_per_cm3": 3.17, "hydrostatic_bulk_modulus_GPa": 36.7, "bulk_modulus_bounds_GPa": [36.7, 37.0], "shear_modulus_bounds_GPa": [20.8, 21.7], "universal_anisotropy_index": 0.22, "bulk_over_shear_modulus": 1.74, "young_moduli_along_x_y_z_GPa": [53.6, 53.6, 48.3], "linear_compressibilities_along_x_y_z_per_TPa": [8.12, 8.12, 11.0], "longitudinal_sound_speed_km_per_s": 4.53, "transverse_sound_speed_km_per_s": 2.59, "mean_sound_speed_km_per_s": 2.87, "debye_temperature_K": 300, "minimum_lattice_thermal_conductivity_W_per_m_K": 0.66}, "structure": {"cell": {"a": 4.193, "c": 7.648}, "sites": [["K", "1a", 0, 0, 0], ["Li", "1b", "1/3", "2/3", 0.336], ["Cd", "1c", "2/3", "1/3", 0.5939], ["S", "1b", "1/3", "2/3", 0.7133], ["S", "1c", "2/3", "1/3", 0.2671]], "relaxed_in": "r²SCAN", "starting_structure": "a guess, made by putting other elements into another crystal's structure, and relaxing or resizing it with learned potentials"}, "ground_state": {"method": "r²SCAN", "program": "dft", "energy_above_hull_meV_per_atom": 10, "magnetic_order": "none"}, "notes_on_the_results": {"notes": ["The remaining notes are on the crystal's structure and ground state.", "The crystal lies 10 meV per atom above another structure of this formula, one from our own calculations in space group P2/m."]}, "run_times": {"this_property": ["r²SCAN relaxation in a fixed cell for the elastic constants, 4 runs (5 atoms, 196 k-points): from 30 s (4 steps) to 34 s (5 steps) on 4 vCPUs (Intel Xeon), summing to 2.1 min."]}}